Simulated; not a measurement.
{"series": "Local modes of v_Cd–H_i in zinc-blende CdTe, by charge", "what_changes": "the charge", "about": "These values are gathered from the members' own records, and the series may have further members that aren't given here. A pair of members is compared in the methods that have both. The methods disagree on it if two put it in opposite orders, each by more than any stated margin, and it's otherwise too close to tell if one is within that margin. Signs are counted likewise. A percentage is null where the mean size is within the margin. Agreement between methods doesn't show that they're right.", "quantities": [{"quantity": "the harmonic wavenumber of the highest local vibrational mode of the defect's light atoms and their neighbours, in cm⁻¹", "methods_and_checks": ["Plane-wave PAW DFT in VASP, by finite displacements, in cells of 64 to 224 sites. Each method relaxes the defect itself, on one fixed lattice. A mode counts as local only outside the host's phonon bands, so a defect with none may still vibrate faster than one whose mode lies in a gap between them. Another method's value is for the mode that is highest in r²SCAN, though it may not be that method's own highest. It's r²SCAN's value times their ratio, which may be from a smaller cell or fewer k-points. A small v is a vacancy. For modes of H, r²SCAN passed a check against 43 measured lines, mostly stretches, in Si, Ge, III–V and II–VI compounds and oxides. Taking the anharmonic fundamental where one is given, it was 3.3% off on average and 12% at worst, and its changes between defects in one host were 15% off, with the right sign in all 61 that were over 3%. Ten of those stretches have only a harmonic value, which was 5% too high on average. With the same anharmonic shifts, HSE06 was about 4% off (mostly too high), PBEsol 6% (mostly too low) and RPBE 3%."], "members": [{"member": "-1", "note": "In r²SCAN it lies 1201% above the host's phonon bands. The light atom with the largest share is H (99%), which is nearest to Te at 1.67 Å.", "r²SCAN": 2059.0, "HSE06": 2075.0, "PBEsol": 1940.0, "RPBE": 1982.0}, {"member": "+1", "note": "In r²SCAN it lies 1212% above the host's phonon bands. The light atom with the largest share is H (99%), which is nearest to Te at 1.66 Å.", "r²SCAN": 2077.0, "HSE06": 2092.0, "PBEsol": 1950.0, "RPBE": 1997.0}], "agreement": {"margin": 10.0, "all methods": {"on_each_member's_sign": {"agree": 2, "disagree": 0}, "on_each_pair's_order": {"agree": 0, "disagree": 0, "too_close_to_tell": 1}}, "HSE06 against r²SCAN": {"on_each_member's_sign": {"agree": 2, "disagree": 0}, "on_each_pair's_order": {"agree": 1, "disagree": 0}, "mean_difference": 15.5, "mean_absolute_difference_as_percent_of_the_mean_size": 0.7, "mean_absolute_difference_in_changes_between_members_as_percent_of_their_mean_size": 5.6}, "PBEsol against r²SCAN": {"on_each_member's_sign": {"agree": 2, "disagree": 0}, "on_each_pair's_order": {"agree": 0, "disagree": 0, "too_close_to_tell": 1}, "mean_difference": -123.0, "mean_absolute_difference_as_percent_of_the_mean_size": 5.9, "mean_absolute_difference_in_changes_between_members_as_percent_of_their_mean_size": 44.4}, "RPBE against r²SCAN": {"on_each_member's_sign": {"agree": 2, "disagree": 0}, "on_each_pair's_order": {"agree": 1, "disagree": 0}, "mean_difference": -78.5, "mean_absolute_difference_as_percent_of_the_mean_size": 3.8, "mean_absolute_difference_in_changes_between_members_as_percent_of_their_mean_size": 16.7}}}]}